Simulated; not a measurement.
{"material": "P2₁/c ZrO₂(11-1) on F-43m InSb(100)", "family": "junctions of semiconductors and insulators", "design": {"substrate": "InSb", "film": "ZrO2", "fit": 1}, "method": "One abrupt interface between two stoichiometric slabs in vacuum, at 0 K, with the film strained to the substrate. Indices are on the axes of each space group's standard setting. Each crystal was relaxed beforehand in r²SCAN+rVV10 in VASP. The learned potential PET-MAD ranked its faces and endings, and with D3 chose the arrangement, and but for magnetic metals and some other magnets set the film's thinning and inner displacements and each slab's far face, which DFT holds as they are. r²SCAN+rVV10 in our DFT code (PAW, 480 eV, dipole correction) relaxed up to 6 Å on each side of the interface, and the same atoms of each slab alone, for up to three pairs of endings. The values are those of the pair with the highest work of separation less the cost of its two cuts, which is the potential's less what the bare slabs gain in DFT. Band edges are those of the unstrained bulk crystals in HSE06, plus any spin–orbit shift from r²SCAN in VASP, lined up by the atoms' potentials in each slab's middle, and followed to the interface along any field there.", "check_against_measurements": {"summary": "The valence offsets were compared with published measurements on 103 pairs, whatever face was measured, and the conduction offsets on 40, many of them derived from measured gaps. They were 0.91 and 0.93 eV off (root mean square). Half of the valence offsets were within 0.38 eV, but 19 missed by over 1 eV, and the worst by 3.9 eV. Sorted afterwards, those with a face that is said to be made neutral by a partly filled plane, or with a warning of a field, did no better than predicting no change, and those with a gap of over 6 eV were about 1.2 eV off. The work and the dipole are unchecked. About a fifth of the library was added after this comparison: most of its magnets, ordered alloys and semimetals, every crystal of over 24 atoms, and those with Pr, Nd or a noble gas.", "properties": {"valence offset": {"bar": "missed, with a mean error in a change of 0.92 eV, against a bar of 0.35 and 1.76 for predicting no change", "least_change_taken_as_resolved": "0.95 eV"}, "conduction offset": {"bar": "missed, with a mean error in a change of 0.70 eV, against a bar of 0.35 and 1.42 for predicting no change", "least_change_taken_as_resolved": "0.95 eV"}}}, "known_limit": "Our DFT code often warns that a k-mesh, which is shifted off Γ, lacks the crystal's symmetry. For 107 bulk crystals with that warning, the HSE06 gaps were within 0.1 eV of VASP's. Its effect on the slabs is untested.", "warnings": ["Nothing tests how far the two crystals would react in time, or whether this interface could be grown. Other faces, endings or oxygen contents can give very different values."], "caution": "Some of these results are doubtful; see the notes after them.", "substrate": {"formula": "InSb", "space_group": "F-43m", "lattice_lengths_A": [6.528, 6.528, 6.528], "face": "(100)", "cells_in_the_ending": 2, "outer_planes_before_relaxing": "In, Sb₂ at 1.6 Å", "on_the_relaxed_bare_face": "each element's outermost atom lies at a depth of 0.0 Å for In and 0.1 Å for Sb", "hse06_gap_eV": 0.09, "r2scan_rvv10_gap_without_spin_orbit_coupling_eV": 0.09, "spin_orbit_coupling_included": true, "bare_ionisation_energy_eV": 4.37, "bare_electron_affinity_eV": 4.29}, "film": {"formula": "ZrO2", "space_group": "P2_1/c", "lattice_lengths_A": [5.141, 5.22, 5.318], "face": "(11-1)", "cells_in_the_ending": 1, "outer_planes_before_relaxing": "O, O₂ at 0.5 Å, Zr₂O at 1.0 Å, Zr₂O at 1.4 Å", "on_the_relaxed_bare_face": "each element's outermost atom lies at a depth of 0.0 Å for O and 0.9 Å for Zr", "note": "The lattice lengths are the unstrained crystal's, and the bare levels the strained film's.", "hse06_gap_eV": 5.2, "r2scan_rvv10_gap_without_spin_orbit_coupling_eV": 4.13, "spin_orbit_coupling_included": true, "bare_ionisation_energy_eV": 7.96, "bare_electron_affinity_eV": 2.76}, "fit": "2 cells of ZrO₂(11-1) on 4 of InSb(100), with [101] along [001], in 85.2 Å² and 200 atoms; the film is strained by −0.3% and −3.9% in the plane and +1.9% along its normal", "values": {"valence_offset_eV": -4.16, "conduction_offset_eV": 0.96, "work_of_separation_J_per_m2": 0.49, "shortest_distance_across_A": 2.31, "interface_dipole_eV": -0.57, "alignment": "straddling (type I), with the lower conduction edge in InSb and the higher valence edge in InSb"}, "standard_errors": {}, "definitions": {"valence_offset_eV": "The film's valence edge less the substrate's.", "conduction_offset_eV": "The film's conduction edge less the substrate's.", "work_of_separation_J_per_m2": "The energy to part the interface into two relaxed slabs, with the film still strained.", "shortest_distance_across_A": "The shortest distance between an atom of the substrate and one of the film.", "interface_dipole_eV": "How far joining raises the film's levels against the substrate's, from where a common vacuum level puts them."}, "search": ["the learned potential PET-MAD, with D3's dispersion, relaxed 32 placings of 2 pairs of endings, and has a work of separation of 0.57 J/m² for this one", "InSb(100) is made neutral by a partly filled outer plane, and ends, before relaxing and in 2 cells of its face, in In, Sb₂ at 1.6 Å", "ZrO₂ ends, before relaxing and in one cell of its face, in O, O₂ at 0.5 Å, Zr₂O at 1.0 Å, Zr₂O at 1.4 Å"], "other_endings": ["in the same DFT with InSb ending in Sb, In₂ at 1.6 Å, which ranks 0.15 J/m² behind: valence offset −3.46 eV, conduction offset +1.66 eV, dipole +0.15 eV and work of separation 0.60 J/m², with a bare ionisation energy of 4.35 eV for InSb and O–In nearest across (its joined cell's furthest atom, of Sb, moved 1.97 Å; less sure, for a rearranged joined cell and a rearranged bare slab)"], "bonding": "shortest distance across 2.31 Å (O–In, the film's atom first); contacts within 1.17 times their covalent radii and 0.7 Å of both atoms' shortest: O–In 3.5 per nm² at 2.31–2.36 Å, Zr–Sb 2.3 per nm² at 3.31–3.45 Å", "structure": {"cell_A": [[4.616, 4.616, 0.0], [-9.231, 9.231, 0.0], [0.0, 0.0, 53.76]], "symbols": "In Sb Sb In In Sb Sb In In Sb Sb In In Sb Sb In In Sb Sb In In Sb Sb In In Sb Sb In In Sb Sb In In Sb Sb In In Sb Sb In In Sb Sb In In Sb Sb In In Sb Sb In In Sb Sb In O O O Zr O Zr Zr O Zr O O O O O O Zr O Zr Zr O Zr O O O O O O Zr O Zr Zr O Zr O O O O O O Zr O Zr Zr O Zr O O O O O O Zr O Zr Zr O Zr O O O O O O Zr O Zr Zr O Zr O O O O O O Zr O Zr Zr O Zr O O O O O O Zr O Zr Zr O Zr O O O O O O Zr O Zr Zr O Zr O O O O O O Zr O Zr Zr O Zr O O O O O O Zr O Zr Zr O Zr O O O O O O Zr O Zr Zr O Zr O O O", "substrate_atoms": 56, "positions_from_the_learned_potential_A": [[-2.29, 6.9, 6.56], [-0.36, 2.31, 6.53], [0.4, 6.92, 6.53], [-9.23, 9.23, 8.23], [0.0, 4.61, 8.23], [2.31, 4.6, 9.88], [-2.3, 4.63, 9.88], [-2.31, 6.92, 11.5], [-2.31, 2.31, 11.5], [0.0, 2.31, 13.13], [0.0, 6.92, 13.13], [-9.23, 9.23, 14.76], [0.0, 4.62, 14.76], [2.31, 4.62, 16.39], [-2.31, 4.62, 16.39], [-6.92, 11.54, 18.03], [-2.31, 2.31, 18.03], [-0.0, 2.31, 19.66], [0.0, 6.92, 19.66], [-9.23, 9.23, 21.29], [0.0, 4.62, 21.29], [2.31, 4.63, 22.92], [-2.28, 4.65, 22.86], [2.27, 2.3, 24.57], [-2.22, 2.37, 24.53], [0.03, 2.28, 26.35], [-0.03, 7.69, 25.84], [0.25, 5.08, 26.56], [-6.9, 11.52, 6.56], [-4.98, 6.92, 6.53], [-4.21, 11.54, 6.53], [-4.61, 4.61, 8.23], [-4.61, 9.23, 8.23], [-2.3, 9.22, 9.88], [-6.92, 9.24, 9.88], [-6.92, 11.54, 11.5], [-6.92, 6.92, 11.5], [-4.62, 6.92, 13.13], [-4.62, 11.54, 13.13], [-4.62, 4.62, 14.76], [-4.62, 9.23, 14.76], [-2.31, 9.23, 16.39], [-6.92, 9.23, 16.39], [-2.31, 6.92, 18.03], [-2.31, 11.54, 18.03], [-4.62, 6.92, 19.66], [-4.62, 11.54, 19.66], [-4.62, 4.62, 21.29], [-4.62, 9.23, 21.29], [-2.34, 9.25, 22.86], [-6.92, 9.18, 22.96], [-2.4, 6.95, 24.49], [-2.33, 11.44, 24.65], [-4.57, 6.43, 26.25], [-4.67, 11.7, 26.27], [-5.11, 9.04, 26.97], [-3.44, 3.88, 47.23], [-1.48, 7.09, 46.81], [-0.55, 3.51, 46.72], [-2.17, 5.08, 46.35], [-3.85, 6.44, 46.42], [-0.68, 1.43, 46.05], [1.14, 4.27, 45.75], [1.88, 6.25, 45.91], [0.27, 7.55, 45.74], [-1.13, 9.17, 45.24], [-0.4, 5.52, 45.04], [-2.95, 4.29, 44.69], [-0.63, 0.96, 44.06], [1.54, 4.25, 43.66], [-0.05, 7.53, 43.44], [0.84, 2.24, 43.11], [-0.8, 3.52, 43.03], [-0.09, 5.51, 42.85], [-2.8, 3.74, 42.68], [-2.08, 5.72, 42.45], [3.21, 4.65, 42.38], [1.81, 6.32, 42.08], [-4.42, 4.96, 41.86], [0.01, 1.34, 41.48], [0.06, 5.02, 40.81], [-2.44, 3.71, 40.43], [2.89, 4.65, 40.21], [1.49, 6.33, 39.89], [-0.15, 7.58, 39.79], [-4.03, 4.93, 39.6], [-2.16, 7.81, 39.46], [0.89, 2.85, 39.28], [-0.75, 4.1, 39.17], [-2.16, 5.78, 38.85], [-1.44, 2.1, 38.63], [0.67, 5.4, 38.25], [-3.88, 4.47, 37.58], [-1.77, 7.77, 37.2], [-1.06, 4.1, 36.98], [-2.46, 5.78, 36.67], [2.82, 4.72, 36.56], [-1.06, 2.07, 36.37], [0.82, 4.95, 36.23], [1.55, 6.91, 36.05], [-0.08, 8.17, 35.94], [0.82, 2.92, 35.62], [-0.77, 6.17, 35.4], [-3.27, 4.85, 35.03], [-0.91, 1.61, 34.35], [1.2, 4.89, 33.97], [-0.41, 8.17, 33.75], [0.5, 2.91, 33.46], [-1.14, 4.15, 33.34], [-0.41, 6.13, 33.21], [-3.14, 4.37, 33.02], [-2.43, 6.35, 32.84], [2.88, 5.33, 32.72], [1.44, 6.97, 32.4], [-4.77, 5.62, 32.14], [-0.27, 1.96, 31.77], [-0.32, 5.69, 31.17], [-2.88, 4.36, 30.83], [2.49, 5.36, 30.58], [1.11, 6.97, 30.16], [-0.47, 8.28, 29.75], [-4.39, 5.64, 30.02], [-0.24, 1.56, 29.74], [0.59, 3.49, 29.6], [-1.12, 4.77, 29.61], [-2.59, 6.38, 29.21], [-1.8, 2.83, 29.08], [0.26, 5.87, 28.61], [-5.75, 10.8, 47.23], [-8.41, 9.4, 46.81], [-2.86, 10.43, 46.72], [-4.47, 12.0, 46.35], [3.07, 4.13, 46.42], [-2.99, 8.35, 46.05], [-5.78, 6.57, 45.75], [-5.04, 8.56, 45.91], [-6.66, 9.86, 45.74], [1.18, 2.24, 45.24], [-7.33, 7.83, 45.04], [-5.26, 11.22, 44.69], [-2.93, 7.89, 44.06], [-5.39, 6.56, 43.66], [-6.97, 9.84, 43.44], [-1.47, 9.17, 43.11], [-3.11, 10.44, 43.03], [-7.01, 7.82, 42.85], [-5.11, 10.67, 42.68], [-4.39, 12.64, 42.45], [-3.72, 6.96, 42.38], [-5.12, 8.63, 42.08], [2.5, 2.65, 41.86], [-2.3, 8.26, 41.48], [-6.86, 7.33, 40.81], [-4.74, 10.63, 40.43], [-4.03, 6.96, 40.21], [-5.44, 8.64, 39.89], [-7.07, 9.89, 39.79], [-6.34, 11.85, 39.6], [0.15, 0.89, 39.46], [-1.42, 9.77, 39.28], [-3.06, 11.03, 39.17], [-4.46, 12.7, 38.85], [-3.75, 9.03, 38.63], [-6.25, 7.71, 38.25], [-6.19, 11.4, 37.58], [0.54, 0.85, 37.2], [-3.37, 11.02, 36.98], [-4.77, 12.7, 36.67], [-4.1, 7.03, 36.56], [-3.36, 8.99, 36.37], [-6.1, 7.26, 36.23], [-5.37, 9.22, 36.05], [-7.01, 10.48, 35.94], [-1.49, 9.85, 35.62], [-7.7, 8.48, 35.4], [-5.58, 11.78, 35.03], [-3.22, 8.54, 34.35], [-5.73, 7.21, 33.96], [-7.33, 10.47, 33.75], [-1.8, 9.84, 33.47], [-3.43, 11.07, 33.31], [-7.34, 8.44, 33.15], [-5.43, 11.3, 33.02], [-4.73, 13.27, 32.82], [-4.05, 7.61, 32.73], [-5.48, 9.27, 32.4], [2.19, 3.31, 32.17], [-2.56, 8.86, 31.77], [-7.27, 8.02, 31.06], [-5.08, 11.26, 30.76], [-4.42, 7.65, 30.58], [-5.81, 9.31, 30.22], [-7.38, 10.6, 29.84], [2.56, 3.31, 30.11], [-2.53, 8.46, 29.81], [-1.77, 10.42, 29.51], [-3.4, 11.78, 29.35], [-4.95, 13.34, 29.21], [-4.08, 9.65, 28.96], [-6.6, 8.4, 28.52]], "relaxed_positions_A": [[-2.29, 6.9, 6.56], [-0.36, 2.31, 6.53], [0.4, 6.92, 6.53], [-9.23, 9.23, 8.23], [0.0, 4.61, 8.23], [2.31, 4.6, 9.88], [-2.3, 4.63, 9.88], [-2.31, 6.92, 11.5], [-2.31, 2.31, 11.5], [0.0, 2.31, 13.13], [0.0, 6.92, 13.13], [-9.23, 9.23, 14.76], [0.0, 4.62, 14.76], [2.31, 4.62, 16.39], [-2.31, 4.62, 16.39], [-6.92, 11.54, 18.03], [-2.31, 2.31, 18.03], [0.0, 2.31, 19.66], [0.0, 6.92, 19.66], [-9.23, 9.23, 21.29], [0.0, 4.62, 21.29], [2.31, 4.62, 22.93], [-2.27, 4.66, 22.86], [2.25, 2.28, 24.54], [-2.24, 2.38, 24.5], [0.01, 2.22, 26.35], [0.01, 7.65, 25.97], [0.25, 5.0, 26.49], [-6.9, 11.52, 6.56], [-4.98, 6.92, 6.53], [-4.21, 11.54, 6.53], [-4.61, 4.61, 8.23], [-4.61, 9.23, 8.23], [-2.3, 9.22, 9.88], [-6.92, 9.24, 9.88], [-6.92, 11.54, 11.5], [-6.92, 6.92, 11.5], [-4.62, 6.92, 13.13], [-4.62, 11.54, 13.13], [-4.62, 4.62, 14.76], [-4.62, 9.23, 14.76], [-2.31, 9.23, 16.39], [-6.92, 9.23, 16.39], [-2.31, 6.92, 18.03], [-2.31, 11.54, 18.03], [-4.62, 6.92, 19.66], [-4.62, 11.54, 19.66], [-4.62, 4.62, 21.29], [-4.62, 9.23, 21.29], [-2.34, 9.24, 22.89], [-6.92, 9.14, 22.98], [-2.36, 6.94, 24.52], [-2.32, 11.42, 24.68], [-4.55, 6.43, 26.34], [-4.71, 11.73, 26.29], [-5.1, 9.05, 26.92], [-3.45, 3.87, 47.23], [-1.5, 7.09, 46.81], [-0.56, 3.5, 46.72], [-2.18, 5.07, 46.35], [-3.86, 6.43, 46.42], [-0.69, 1.42, 46.05], [1.13, 4.26, 45.76], [1.87, 6.24, 45.91], [0.26, 7.54, 45.74], [-1.14, 9.16, 45.24], [-0.41, 5.52, 45.04], [-2.96, 4.29, 44.69], [-0.64, 0.96, 44.06], [1.53, 4.25, 43.66], [-0.06, 7.52, 43.44], [0.83, 2.24, 43.11], [-0.81, 3.51, 43.04], [-0.1, 5.5, 42.85], [-2.81, 3.74, 42.69], [-2.09, 5.71, 42.46], [3.2, 4.64, 42.38], [1.79, 6.32, 42.08], [-4.43, 4.96, 41.86], [-0.01, 1.33, 41.48], [0.05, 5.02, 40.81], [-2.45, 3.7, 40.43], [2.88, 4.64, 40.21], [1.48, 6.32, 39.9], [-0.16, 7.58, 39.79], [-4.04, 4.92, 39.6], [-2.17, 7.8, 39.46], [0.88, 2.84, 39.28], [-0.76, 4.1, 39.17], [-2.17, 5.78, 38.85], [-1.45, 2.1, 38.63], [0.66, 5.4, 38.26], [-3.9, 4.47, 37.58], [-1.78, 7.77, 37.2], [-1.07, 4.09, 36.98], [-2.47, 5.77, 36.67], [2.81, 4.72, 36.56], [-1.07, 2.06, 36.37], [0.81, 4.94, 36.23], [1.54, 6.91, 36.05], [-0.09, 8.16, 35.94], [0.81, 2.92, 35.62], [-0.79, 6.16, 35.4], [-3.29, 4.85, 35.03], [-0.92, 1.61, 34.35], [1.19, 4.89, 33.98], [-0.42, 8.17, 33.76], [0.48, 2.9, 33.44], [-1.15, 4.14, 33.36], [-0.42, 6.13, 33.19], [-3.15, 4.37, 32.99], [-2.43, 6.35, 32.85], [2.87, 5.33, 32.71], [1.44, 6.96, 32.41], [-4.78, 5.62, 32.14], [-0.28, 1.96, 31.78], [-0.32, 5.66, 31.2], [-2.88, 4.36, 30.83], [2.5, 5.34, 30.59], [1.1, 6.95, 30.15], [-0.48, 8.27, 29.83], [-4.4, 5.63, 29.97], [-0.25, 1.54, 29.72], [0.58, 3.48, 29.61], [-1.12, 4.76, 29.6], [-2.58, 6.37, 29.22], [-1.81, 2.82, 29.09], [0.26, 5.87, 28.65], [-5.76, 10.8, 47.23], [-8.42, 9.39, 46.81], [-2.87, 10.43, 46.72], [-4.48, 12.0, 46.35], [3.06, 4.12, 46.42], [-3.0, 8.34, 46.05], [-5.79, 6.57, 45.76], [-5.05, 8.55, 45.91], [-6.67, 9.85, 45.74], [1.17, 2.24, 45.24], [-7.34, 7.83, 45.04], [-5.27, 11.21, 44.69], [-2.94, 7.88, 44.06], [-5.4, 6.55, 43.66], [-6.98, 9.83, 43.44], [-1.48, 9.16, 43.11], [-3.12, 10.44, 43.04], [-7.02, 7.81, 42.85], [-5.12, 10.66, 42.69], [-4.4, 12.64, 42.46], [-3.73, 6.95, 42.38], [-5.13, 8.63, 42.08], [2.49, 2.65, 41.86], [-2.31, 8.26, 41.48], [-6.87, 7.32, 40.81], [-4.75, 10.63, 40.43], [-4.05, 6.95, 40.21], [-5.45, 8.63, 39.9], [-7.08, 9.88, 39.79], [-6.35, 11.84, 39.6], [0.14, 0.88, 39.46], [-1.43, 9.76, 39.28], [-3.07, 11.02, 39.17], [-4.47, 12.7, 38.85], [-3.76, 9.02, 38.63], [-6.26, 7.71, 38.26], [-6.2, 11.39, 37.58], [0.53, 0.84, 37.2], [-3.38, 11.02, 36.98], [-4.78, 12.7, 36.67], [-4.11, 7.02, 36.56], [-3.37, 8.99, 36.37], [-6.12, 7.25, 36.23], [-5.38, 9.21, 36.05], [-7.02, 10.47, 35.94], [-1.5, 9.84, 35.62], [-7.71, 8.47, 35.4], [-5.59, 11.77, 35.03], [-3.23, 8.53, 34.35], [-5.74, 7.2, 33.98], [-7.34, 10.46, 33.75], [-1.81, 9.83, 33.45], [-3.45, 11.07, 33.33], [-7.35, 8.43, 33.12], [-5.44, 11.29, 33.0], [-4.74, 13.27, 32.83], [-4.06, 7.6, 32.72], [-5.48, 9.26, 32.4], [2.18, 3.3, 32.17], [-2.59, 8.86, 31.78], [-7.27, 8.0, 31.07], [-5.09, 11.25, 30.77], [-4.42, 7.63, 30.57], [-5.82, 9.29, 30.19], [-7.4, 10.58, 29.87], [2.55, 3.31, 30.08], [-2.54, 8.45, 29.8], [-1.78, 10.41, 29.52], [-3.41, 11.76, 29.34], [-4.94, 13.34, 29.24], [-4.09, 9.64, 28.97], [-6.61, 8.38, 28.53]], "largest_force_eV_per_A": 0.051}, "notes_on_the_results": {"warnings": ["InSb's bare levels, and so the dipole, are those of its partly filled plane, and may be far from a real surface's. So may the line-up, where the crystals hardly bond.", "r²SCAN inverts InSb's bands, at least with spin–orbit coupling, so its shifts are those of its p and s levels at Γ, which were told apart once beforehand. Its edges are less sure for that.", "The joined cell has rearranged, moving an atom of In in InSb by 1.4 Å, and another search could end elsewhere.", "Alone, the slab of InSb has rearranged, moving an atom of In by 1.4 Å, much as in the joined cell. Its bare levels are that slab's, and the work is measured against it."]}, "run_times": ["structure search with the learned potential PET-MAD and D3 (200 atoms): 554 s on 16 vCPUs (AMD EPYC).", "r²SCAN+rVV10 potentials and edges of a bulk crystal in our DFT code, 2 runs (2 to 12 atoms): 5 to 6 s each on 16 vCPUs (AMD EPYC).", "HSE06 band edges of a bulk crystal in our DFT code, 2 runs (2 to 12 atoms): 6 to 7 s each on 16 vCPUs (AMD EPYC).", "r²SCAN+rVV10 relaxation of a slab in our DFT code, 6 runs (56 to 200 atoms): 185 to 3,956 s each on 16 vCPUs (AMD EPYC, Intel Xeon).", "r²SCAN+rVV10 single point of a slab in our DFT code, 5 runs (56 to 200 atoms): 35 to 527 s each on 16 vCPUs (AMD EPYC, Intel Xeon)."]}